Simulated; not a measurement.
{"material": "amorphous Si₆₄La₂₉Ti₇ oxide", "family": "silicate, aluminate and oxynitride glasses", "design": {"Al": 0, "Mg": 0, "Sr": 0, "La": 29, "Y": 0, "Sc": 0, "Ta": 0, "Ti": 7, "nitrogen": 0}, "nominal_atomic_percent": {"Si": 22.42, "La": 10.16, "Ti": 2.45, "O": 64.97}, "method": "One small cell of this glass, which a learned potential quenched from the melt. r²SCAN in the DFT code relaxed the atoms without spin, in a cell whose volume the potential had set, and HSE06 was run on the result. A gap lies between a cell's highest filled and lowest empty levels at Γ, so tail and defect states count. The formation energy is from the elements' crystals and O₂ and N₂ molecules, with no correction. The quench is many orders of magnitude faster than any real melt's, and the glass has no hydrogen or pores, so a deposited film may be denser or lighter. This composition may crystallise or unmix when it is really melted.", "check_against_measurements": "None of these values has been checked against measurements.", "atoms_in_the_cell": {"La": 8, "O": 52, "Si": 18, "Ti": 2}, "shows_crystalline_order": false, "formation_energy_ev_per_atom": -3.167, "r2scan_gap_ev": 3.393, "hse06_gap_ev": 4.735, "relaxation": {"converged": true, "steps": 12, "energy_change_ev": -0.208, "largest_force_left_ev_per_angstrom": 0.054}, "structure_from_the_learned_potential": {"cubic_cell_side_angstrom": 10.595, "positions_angstrom": {"La": [[7.239, 4.579, 7.953], [8.8, 2.708, 5.106], [8.746, 8.565, 7.361], [4.527, 7.903, 2.816], [1.497, 10.522, 1.039], [1.749, 6.422, 9.329], [7.791, 7.202, 0.804], [3.498, 2.729, 9.414]], "O": [[0.323, 2.185, 6.786], [5.288, 5.324, 6.893], [1.855, 4.07, 8.126], [8.732, 6.474, 6.049], [4.546, 4.215, 4.504], [7.071, 4.173, 5.451], [2.376, 3.281, 5.678], [7.853, 1.769, 0.988], [9.917, 3.812, 3.203], [9.787, 10.366, 0.488], [2.912, 8.644, 7.938], [8.083, 2.362, 7.356], [3.642, 10.277, 2.255], [9.306, 4.478, 9.035], [6.564, 0.79, 6.113], [10.109, 6.602, 10.413], [5.911, 6.446, 4.534], [10.15, 0.487, 5.068], [7.076, 0.137, 8.579], [2.341, 7.374, 2.895], [0.291, 6.959, 7.444], [0.048, 4.584, 6.118], [6.724, 8.72, 5.85], [0.582, 4.301, 0.462], [7.002, 8.175, 2.863], [3.732, 1.719, 4.076], [5.043, 9.293, 9.623], [8.637, 4.799, 0.989], [2.62, 8.414, 10.443], [10.142, 10.278, 7.571], [8.414, 6.053, 3.195], [0.553, 9.215, 3.439], [5.396, 10.197, 4.056], [7.359, 3.535, 2.821], [0.57, 1.516, 2.451], [2.924, 0.288, 9.496], [3.858, 5.029, 10.121], [4.407, 9.973, 6.42], [2.525, 8.494, 5.217], [5.631, 2.366, 8.275], [0.507, 6.841, 4.79], [8.732, 0.02, 2.858], [5.641, 1.537, 2.299], [7.456, 8.29, 9.285], [1.897, 0.099, 6.428], [6.528, 5.663, 9.88], [5.416, 6.278, 1.428], [7.169, 9.926, 0.612], [8.983, 8.764, 4.763], [5.713, 3.589, 0.7], [2.314, 2.251, 0.715], [2.377, 3.785, 3.097]], "Si": [[1.447, 7.933, 4.077], [10.358, 6.216, 6.106], [8.457, 0.248, 1.22], [5.668, 5.03, 5.363], [6.623, 9.625, 9.674], [6.631, 2.624, 1.659], [5.811, 10.014, 5.627], [8.649, 4.57, 2.608], [3.416, 9.358, 9.384], [5.311, 5.174, 0.242], [1.213, 3.577, 6.746], [6.783, 1.451, 7.626], [0.362, 0.571, 6.547], [3.265, 3.266, 4.329], [4.543, 0.685, 3.127], [9.735, 9.918, 3.952], [9.835, 4.978, 10.447], [2.903, 9.432, 6.494]], "Ti": [[1.155, 3.094, 1.898], [7.581, 7.396, 4.346]]}}, "structure_relaxed_by_dft": {"cubic_cell_side_angstrom": 10.595, "positions_angstrom": {"La": [[7.28, 4.563, 7.975], [8.714, 2.653, 5.083], [8.763, 8.562, 7.392], [4.472, 7.844, 2.87], [1.512, 10.592, 0.985], [1.735, 6.374, 9.383], [7.76, 7.147, 0.841], [3.532, 2.713, 9.305]], "O": [[0.348, 2.179, 6.734], [5.297, 5.277, 6.914], [1.837, 4.033, 8.153], [8.751, 6.478, 6.119], [4.608, 4.158, 4.504], [7.107, 4.2, 5.462], [2.439, 3.328, 5.727], [7.813, 1.764, 1.012], [9.793, 3.867, 3.417], [9.763, 10.406, 0.426], [2.921, 8.662, 7.892], [8.117, 2.34, 7.389], [3.612, 10.246, 2.289], [9.341, 4.54, 9.076], [6.608, 0.778, 6.117], [10.089, 6.629, 10.492], [5.884, 6.439, 4.558], [10.165, 0.505, 4.993], [7.112, 0.088, 8.575], [2.286, 7.339, 2.875], [0.327, 6.969, 7.48], [0.076, 4.608, 6.157], [6.688, 8.697, 5.851], [0.669, 4.381, 0.439], [6.951, 8.22, 2.912], [3.696, 1.683, 4.114], [5.032, 9.327, 9.613], [8.696, 4.756, 1.053], [2.632, 8.39, 10.394], [10.158, 10.287, 7.494], [8.315, 6.098, 3.163], [0.542, 9.212, 3.428], [5.414, 10.218, 4.055], [7.286, 3.555, 2.821], [0.52, 1.675, 2.242], [2.9, 0.279, 9.455], [3.854, 5.02, 10.112], [4.415, 10.011, 6.405], [2.567, 8.482, 5.168], [5.651, 2.311, 8.264], [0.489, 6.87, 4.828], [8.746, 10.589, 2.822], [5.568, 1.56, 2.304], [7.438, 8.252, 9.31], [1.909, 0.094, 6.355], [6.536, 5.65, 9.928], [5.375, 6.253, 1.459], [7.146, 9.917, 0.619], [8.964, 8.761, 4.756], [5.701, 3.572, 0.667], [2.482, 2.248, 0.7], [2.41, 3.792, 3.12]], "Si": [[1.428, 7.929, 4.064], [10.37, 6.226, 6.151], [8.45, 0.254, 1.188], [5.677, 5.015, 5.39], [6.623, 9.595, 9.678], [6.583, 2.629, 1.665], [5.825, 10.025, 5.617], [8.594, 4.58, 2.675], [3.406, 9.352, 9.345], [5.291, 5.169, 0.251], [1.215, 3.584, 6.746], [6.83, 1.419, 7.644], [0.373, 0.572, 6.472], [3.286, 3.253, 4.349], [4.509, 0.671, 3.144], [9.725, 9.899, 3.937], [9.859, 5.001, 10.494], [2.917, 9.431, 6.447]], "Ti": [[1.329, 3.141, 1.779], [7.524, 7.417, 4.349]]}}, "run_times": ["a learned potential's quench at 7 K/ps in LAMMPS, 4 melts to a run, 4 runs (397 to 402 atoms): 3,410 to 3,526 s each on 4 vCPUs (AMD EPYC).", "a learned potential's quench of 6 small cells in LAMMPS (80 atoms): 192 s on 4 vCPUs (AMD EPYC).", "r²SCAN relaxation, 6 runs (80 atoms): 50 to 160 s each on 16 vCPUs (AMD EPYC, Intel Xeon).", "r²SCAN single point, 6 runs (80 atoms): 8 to 12 s each on 16 vCPUs (AMD EPYC, Intel Xeon).", "HSE06 single point, 6 runs (80 atoms): 18 to 43 s each on 16 vCPUs (AMD EPYC, Intel Xeon)."]}